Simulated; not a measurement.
{"material": "Fm-3m La(111) on P-6m2 InSe(0001)", "family": "metals on semiconductors and insulators", "design": {"substrate": "InSe P-6m2", "film": "La Fm-3m", "fit": 1}, "method": "Our DFT code. r²SCAN+rVV10 with PAW at 480 eV and a dipole correction, on two stoichiometric slabs that meet at one interface, in vacuum. A metal's slab is about 12 Å thick, and another's about 18 to 22 Å, or less in the densest crystals. The learned potential PET-MAD, with D3, thins the strained film, relaxes each slab's far face, and searches the placings of a few stored endings. It moves a magnetic metal, and some other magnets, only as a whole, and those thin as a usual metal does. For up to three pairs of endings, DFT then relaxes up to 6 Å on each side of the interface, with the rest of the film rigid, and the same atoms of each slab alone. The values are those of the pair with the highest work of separation less the cost of its two cuts, which is the potential's less what the bare slabs gain in DFT. Band edges are the unstrained bulk crystals' in HSE06, plus spin–orbit shifts from r²SCAN in VASP where an element is as heavy as Cu (in a magnet, only with Se, Br, Te or I). They are lined up by the atoms' potentials in each slab's middle, and followed to the interface along any field there. Where a metal's carriers enter r²SCAN's own bands, they are read just behind the relaxed atoms. The crystals were relaxed once beforehand in VASP's r²SCAN+rVV10, and PET-MAD ranked their faces.", "check_against_measurements": {"summary": "The barriers were compared with published measurements on 249 pairs, whatever face was measured and with a pair's two barriers related by its measured gap, and were 0.45 eV off for electrons and 0.53 for holes (root mean square), with the largest misses on wide gaps. Their differences between two substrates under one metal beat predicting none, though for electrons only narrowly without the gaps of over 5 eV, but those between two metals on one substrate didn't: they were 0.44 eV off against 0.38, though 70% of those measured at 0.2 eV or more had the right sign. The works were compared with those of 62 pairs, mostly from liquid drops on ceramics or glass and then raised by 28% (the median by which the solid metals' calculated surface energies exceed their liquids' measured surface tensions), and were 0.76 J/m² too high on average, most of all on nitrides, SiC and diamond, and their differences were worse than predicting none (1.04 against 0.54 J/m²). The dipole is unchecked. Where two metals' barriers were calculated to differ by 0.65 eV or more, the measured difference was typically a third of that, so a ranking of metals is the calculation's, and may not hold in real contacts. The 25 electron barriers that were calculated at 0.6 eV or less, with 1.5 eV or more for holes, were 0.5 eV too low on average. About a fifth of the library was added after this comparison: most of its magnets, ordered alloys and semimetals, every crystal of over 24 atoms, and those with Pr, Nd or a noble gas. Eleven electron barriers with those metals, seven of them Cr's, were then 0.77 eV off, or 0.43 without Cr on BN, which was 2.2 eV too low. Three more were stopped unfinished.", "properties": {"electron barrier": {"bar": "missed, with an error in a change of substrate of 0.63 eV, against a bar of 0.40 and 1.31 for predicting no change", "least_change_taken_as_resolved": "0.65 eV"}, "hole barrier": {"bar": "missed, with an error in a change of substrate of 0.80 eV, against a bar of 0.40 and 1.71 for predicting no change", "least_change_taken_as_resolved": "0.8 eV"}}, "failed": {"a barrier's change between two metals on one substrate": "an error of 0.44 eV, against a bar of 0.40 and 0.38 for predicting no change", "work of separation": "an error in a change of 1.04 J/m², against a bar of 0.45 and 0.54 for predicting no change"}}, "known_limit": "Against measurements of liquid metals on crystals with a gap, this method's works of separation did worse than predicting no change. They are those of ideal, clean faces, and can be many times the measured ones, above all on diamond, SiC and nitrides.", "no_result": "In the learned potential PET-MAD the two crystals' atoms mix at once, so the search found no abrupt interface.", "run_times": ["r²SCAN+rVV10 potentials and edges of a bulk crystal in our DFT code (8 atoms): 7 s on 16 vCPUs (AMD EPYC).", "HSE06 band edges of a bulk crystal in our DFT code (8 atoms): 10 s on 16 vCPUs (AMD EPYC)."]}